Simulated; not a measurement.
{"formula": "Sr3Ga2(SeO3)6", "space_group": "R-3c", "property": "band gap", "method": {"name": "HSE06, without phonons or spin–orbit coupling, but for the values that name the coupling", "program": "dft", "known_error": "In our tests on crystals other than halides to which it gave 4 to 6 eV, HSE06 missed 14 measured band gaps by 0.4 eV on average, nearly always too narrow, and 28 edges of absorption by as much, either way."}, "notes": ["Coordinates of k are in the reciprocal axes of the conventional cell."], "values": {"band_gap_eV": 5.36, "gap_type": "indirect", "valence_top_at": "zone-boundary point k = (0, 0.5, 1)", "conduction_bottom_at": "Γ", "least_direct_gap_eV": 5.44, "least_direct_gap_at": "Γ", "band_gap_with_spin_orbit_eV": 5.36}, "structure": {"cell": {"a": 8.781, "c": 38.931}, "sites": [["Sr", "18e", 0.4131, 0, 0.25], ["Ga", "6a", 0, 0, 0.25], ["Ga", "6b", 0, 0, 0], ["Se", "36f", 0.0007, 0.2833, 0.6953], ["O", "36f", 0.0335, 0.1918, 0.0313], ["O", "36f", 0.0607, 0.2376, 0.3874], ["O", "36f", 0.0939, 0.2114, 0.2199]], "relaxed_in": "r²SCAN", "starting_structure": "a guess, made by putting other elements into another crystal's structure, and relaxing or resizing it with learned potentials"}, "ground_state": {"method": "r²SCAN", "program": "dft", "energy_above_hull_meV_per_atom": 0, "band_gap_eV": 4.36, "magnetic_order": "none"}, "notes_on_the_results": {"notes": ["Spin–orbit coupling doesn't change the gap in r²SCAN on this structure, and so is taken not to change HSE06's."]}, "run_times": {"this_property": ["HSE06 single point (58 atoms, 2×2×2 k-mesh): 21 s on 32 vCPUs (Intel Xeon).", "r²SCAN+SOC single point with band energies (58 atoms, 16 k-points, with a search for the band edges over many further k-points): 65 s on 16 vCPUs (AMD EPYC).", "Together these used 29 vCPU-minutes.", "Of these, the runs added for a study of the band edges with spin–orbit coupling (methods run: r²SCAN+SOC) used 17 vCPU-minutes.", "A calculation may also rest on runs that weren't added for it."]}}